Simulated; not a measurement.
{"formula": "Li2ZrCl6", "space_group": "P-31c", "property": "effective masses", "method": {"name": "r²SCAN+rVV10 without spin–orbit coupling or phonons, as the bare bands' conductivity masses, averaged over each edge's carriers at 300 K", "program": "The DFT code and BoltzTraP2 26.3.1"}, "notes": ["A carrier's mass is the harmonic mean over directions.", "The distance to the next band is the least at one k-point, among the states within 0.1 eV of the edge.", "The remaining notes are on the crystal's structure and ground state.", "The gap of a halide in r²SCAN+rVV10 is typically 25 to 35% too narrow, by our tests."], "caution": "Some of these results are doubtful; see the notes after them.", "values": {"electron_mass_mₑ": 5.3, "electron_masses_by_direction_mₑ": {"in the ab plane": 3.8, "along c": 26}, "electron_density_of_states_mass_mₑ": 12, "effective_density_of_conduction_states_at_300_K_per_cm3": 1e+21, "conduction_bottom_at": "M", "distance_to_the_next_conduction_band_eV": 0.0, "hole_mass_mₑ": 1.7, "hole_masses_by_direction_mₑ": {"in the ab plane": 4.7, "along c": 0.76}, "hole_density_of_states_mass_mₑ": 3.6, "effective_density_of_valence_states_at_300_K_per_cm3": 1.7e+20, "valence_top_at": "Γ", "distance_to_the_next_valence_band_eV": 0.1}, "structure": {"cell": {"a": 6.308, "c": 11.664}, "sites": [["Li", "2a", 0, 0, 0.25], ["Li", "2c", "1/3", "2/3", 0.25], ["Zr", "2d", "2/3", "1/3", 0.25], ["Cl", "12i", 0.0094, 0.3423, 0.6304]], "relaxed_in": "r²SCAN+rVV10", "starting_structure": "a guess, made by putting other elements into another crystal's structure, and relaxing or resizing it with learned potentials"}, "ground_state": {"method": "r²SCAN+rVV10", "program": "dft", "energy_above_hull_meV_per_atom": 0, "magnetic_order": "none"}, "notes_on_the_results": {"notes": ["The remaining notes are on the crystal's structure and ground state.", "An estimate puts this formula's other structure higher. It rests on a stored DFT result in the DFT code's r²SCAN, shifted by a fit to the scale of the DFT code's r²SCAN+rVV10. Only the shift depends on a structure that a learned potential relaxed."], "on_the_method": {"known_error": "We have no test on bands as narrow as its electrons', whose masses depend strongly on the functional, and whose real carriers often hop as small polarons, while in our tests the holes' masses of nine semiconductors were 13% off HSE06's."}}, "run_times": {"this_property": ["r²SCAN+rVV10 single point with band energies, 5 runs (18 atoms, 32 k-points): from 6 s (bands at 125 k-points) to 32 s (bands at 320 k-points) on 16 vCPUs, summing to 92 s.", "r²SCAN+rVV10 single point with band energies (18 atoms, 32 k-points, bands at 1 k-point): 14 s on 4 vCPUs (Intel Xeon).", "BoltzTraP2, band interpolation and Boltzmann transport (18 atoms, 15 bands, 282 irreducible k-points): 8 s on 4 vCPUs (AMD EPYC).", "Together these used 26 vCPU-minutes."]}}